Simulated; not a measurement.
{"material": "Cmcm LaRh(111) on R-3m CuGaO₂(01-12)", "family": "metals on semiconductors and insulators", "design": {"substrate": "CuGaO2", "film": "LaRh", "fit": 1}, "method": "One abrupt interface between two stoichiometric slabs in vacuum, at 0 K, with the film strained to the substrate. Indices are on the axes of each space group's standard setting. Each crystal was relaxed beforehand in r²SCAN+rVV10 in VASP. The learned potential PET-MAD ranked its faces and endings, and with D3 chose the arrangement, and but for magnetic metals and some other magnets set the film's thinning and inner displacements and each slab's far face, which DFT holds as they are. r²SCAN+rVV10 in our DFT code (PAW, 480 eV, dipole correction) relaxed up to 6 Å on each side of the interface, and the same atoms of each slab alone, for up to three pairs of endings. The values are those of the pair with the highest work of separation less the cost of its two cuts, which is the potential's less what the bare slabs gain in DFT. Band edges are those of the unstrained bulk crystals in HSE06, plus any spin–orbit shift from r²SCAN in VASP, lined up by the atoms' potentials in each slab's middle, and followed to the interface along any field there.", "check_against_measurements": {"summary": "The barriers were compared with published measurements on 249 pairs, whatever face was measured and with a pair's two barriers related by its measured gap, and were 0.45 eV off for electrons and 0.53 for holes (root mean square), with the largest misses on wide gaps. Their differences between two substrates under one metal beat predicting none, though for electrons only narrowly without the gaps of over 5 eV, but those between two metals on one substrate didn't: they were 0.44 eV off against 0.38, though 70% of those measured at 0.2 eV or more had the right sign. The works were compared with those of 62 pairs, mostly from liquid drops on ceramics or glass and then raised by 28% (the median by which the solid metals' calculated surface energies exceed their liquids' measured surface tensions), and were 0.76 J/m² too high on average, most of all on nitrides, SiC and diamond, and their differences were worse than predicting none (1.04 against 0.54 J/m²). The dipole is unchecked. Where two metals' barriers were calculated to differ by 0.65 eV or more, the measured difference was typically a third of that, so a ranking of metals is the calculation's, and may not hold in real contacts. The 25 electron barriers that were calculated at 0.6 eV or less, with 1.5 eV or more for holes, were 0.5 eV too low on average. About a fifth of the library was added after this comparison: most of its magnets, ordered alloys and semimetals, every crystal of over 24 atoms, and those with Pr, Nd or a noble gas. Eleven electron barriers with those metals, seven of them Cr's, were then 0.77 eV off, or 0.43 without Cr on BN, which was 2.2 eV too low. Three more were stopped unfinished.", "properties": {"electron barrier": {"bar": "missed, with an error in a change of substrate of 0.63 eV, against a bar of 0.40 and 1.31 for predicting no change", "least_change_taken_as_resolved": "0.65 eV"}, "hole barrier": {"bar": "missed, with an error in a change of substrate of 0.80 eV, against a bar of 0.40 and 1.71 for predicting no change", "least_change_taken_as_resolved": "0.8 eV"}}, "failed": {"a barrier's change between two metals on one substrate": "an error of 0.44 eV, against a bar of 0.40 and 0.38 for predicting no change", "work of separation": "an error in a change of 1.04 J/m², against a bar of 0.45 and 0.54 for predicting no change"}}, "known_limit": "Against measurements of liquid metals on crystals with a gap, this method's works of separation did worse than predicting no change. They are those of ideal, clean faces, and can be many times the measured ones, above all on diamond, SiC and nitrides. Our DFT code often warns that a k-mesh, which is shifted off Γ, lacks the crystal's symmetry. For 107 bulk crystals with that warning, the HSE06 gaps were within 0.1 eV of VASP's. Its effect on the slabs is untested.", "warnings": ["Nothing tests how far the two crystals would react in time, or whether this interface could be grown. Other faces, endings or oxygen contents can give very different values."], "substrate": {"formula": "CuGaO2", "space_group": "R-3m", "lattice_lengths_A": [2.96, 2.96, 17.18], "face": "(01-12)", "cells_in_the_ending": 1, "outer_planes_before_relaxing": "O, CuGa at 0.5 Å, O at 1.1 Å, O at 2.5 Å", "on_the_relaxed_bare_face": "each element's outermost atom lies at a depth of 0.0 Å for O, 0.6 Å for Cu and 0.6 Å for Ga", "hse06_gap_eV": 2.44, "r2scan_rvv10_gap_without_spin_orbit_coupling_eV": 1.27, "spin_orbit_coupling_included": true, "bare_ionisation_energy_eV": 5.92, "bare_electron_affinity_eV": 3.48}, "film": {"formula": "LaRh", "space_group": "Cmcm", "lattice_lengths_A": [3.966, 11.513, 4.098], "face": "(111)", "cells_in_the_ending": 1, "outer_planes_before_relaxing": "LaRh, LaRh at 0.8 Å, LaRh at 2.8 Å", "on_the_relaxed_bare_face": "each element's outermost atom lies at a depth of 0.0 Å for La and 0.1 Å for Rh", "note": "The lattice lengths are the unstrained crystal's, and the bare levels the strained film's.", "bare_work_function_eV": 3.41}, "fit": "2 cells of LaRh(111) on 4 of CuGaO₂(01-12), with [10-1] along [2-1-10], in 70.8 Å² and 184 atoms; the film is strained by +3.9% and +0.7% in the plane and −2.5% along its normal", "values": {"electron_barrier_eV": 0.64, "hole_barrier_eV": 1.8, "work_of_separation_J_per_m2": 1.46, "shortest_distance_across_A": 2.45, "interface_dipole_eV": -0.71}, "standard_errors": {}, "definitions": {"electron_barrier_eV": "The substrate's conduction edge less the Fermi level.", "hole_barrier_eV": "The Fermi level less the substrate's valence edge.", "work_of_separation_J_per_m2": "The energy to part the interface into two relaxed slabs, with the film still strained.", "shortest_distance_across_A": "The shortest distance between an atom of the substrate and one of the film.", "interface_dipole_eV": "How far joining raises the film's levels against the substrate's, from where a common vacuum level puts them."}, "search": ["the learned potential PET-MAD, with D3's dispersion, relaxed 32 placings, and has a work of separation of 1.58 J/m² for this one", "CuGaO₂ ends, before relaxing and in one cell of its face, in O, CuGa at 0.5 Å, O at 1.1 Å, O at 2.5 Å", "LaRh ends, before relaxing and in one cell of its face, in LaRh, LaRh at 0.8 Å, LaRh at 2.8 Å"], "other_endings": [], "bonding": "shortest distance across 2.45 Å (La–O, the film's atom first); contacts within 1.17 times their covalent radii and 0.7 Å of both atoms' shortest: La–O 8.5 per nm² at 2.45–2.96 Å, Rh–Ga 5.7 per nm² at 2.67–2.77 Å, Rh–Cu 2.8 per nm² at 2.75–2.76 Å, La–Cu 5.7 per nm² at 2.79–3.26 Å, La–Ga 1.4 per nm² at 3.14 Å", "structure": {"cell_A": [[-5.92, 0.0, 0.0], [-2.96, -11.953, 0.0], [0.0, 0.0, 48.0]], "symbols": "O Cu Ga O O Cu Ga O O Cu Ga O O Cu Ga O O Cu Ga O O Cu Ga O O Cu Ga O O Cu Ga O O Cu Ga O O Cu Ga O O Cu Ga O O Cu Ga O O Cu Ga O O Cu Ga O O Cu Ga O O Cu Ga O O Cu Ga O O Cu Ga O O Cu Ga O O Cu Ga O O Cu Ga O O Cu Ga O O Cu Ga O O Cu Ga O O Cu Ga O O Cu Ga O O Cu Ga O O Cu Ga O O Cu Ga O O Cu Ga O O Cu Ga O O Cu Ga O O Cu Ga O O Cu Ga O O Cu Ga O O Cu Ga O Rh La La Rh Rh La La Rh Rh La La Rh Rh La La Rh Rh La La Rh Rh La La Rh Rh La La Rh Rh La La Rh Rh La La Rh Rh La La Rh", "substrate_atoms": 144, "positions_from_the_learned_potential_A": [[-5.92, -4.12, 7.24], [-5.92, -5.89, 7.81], [-4.44, -3.11, 7.83], [-2.96, -1.75, 8.2], [-4.44, -3.36, 9.75], [-4.44, -5.14, 10.25], [-5.92, -2.13, 10.18], [-4.44, -0.94, 10.72], [-5.92, -2.62, 12.12], [-5.92, -4.4, 12.65], [-4.44, -1.41, 12.65], [-2.96, -0.2, 13.18], [-4.44, -1.89, 14.58], [-4.44, -3.67, 15.1], [-5.92, -0.68, 15.1], [-4.44, -5.44, 15.63], [-5.92, -1.16, 17.03], [-5.92, -2.93, 17.56], [-4.44, -5.92, 17.56], [-2.96, -4.71, 18.09], [-4.44, -0.43, 19.49], [-4.44, -2.2, 20.02], [-5.92, -5.19, 20.02], [-4.44, -3.97, 20.55], [-5.92, -5.67, 21.94], [-5.92, -1.47, 22.47], [-4.44, -4.45, 22.47], [-2.96, -3.25, 22.99], [-4.44, -4.97, 24.41], [-4.42, -0.76, 24.87], [-5.87, -3.7, 24.93], [-4.42, -2.52, 25.42], [-5.95, -4.16, 26.85], [-5.8, -5.94, 27.37], [-4.43, -3.11, 27.9], [-2.91, -1.74, 27.91], [-2.96, -4.12, 7.24], [-2.96, -5.89, 7.81], [-1.48, -3.11, 7.83], [-5.92, -1.75, 8.2], [-1.48, -3.36, 9.75], [-1.48, -5.14, 10.25], [-2.96, -2.13, 10.18], [-1.48, -0.94, 10.72], [-2.96, -2.62, 12.12], [-2.96, -4.4, 12.65], [-1.48, -1.41, 12.65], [-5.92, -0.2, 13.18], [-1.48, -1.89, 14.58], [-1.48, -3.67, 15.1], [-2.96, -0.68, 15.1], [-1.48, -5.44, 15.63], [-2.96, -1.16, 17.03], [-2.96, -2.93, 17.56], [-1.48, -5.92, 17.56], [-5.92, -4.71, 18.09], [-1.48, -0.43, 19.49], [-1.48, -2.2, 20.02], [-2.96, -5.19, 20.02], [-1.48, -3.97, 20.55], [-2.96, -5.67, 21.94], [-2.96, -1.47, 22.47], [-1.48, -4.45, 22.47], [-5.92, -3.25, 23.0], [-1.49, -4.91, 24.42], [-1.47, -0.73, 24.81], [-2.99, -3.69, 24.92], [-1.48, -2.49, 25.36], [-2.91, -4.18, 27.0], [-3.1, -6.08, 26.78], [-1.48, -2.82, 27.22], [-5.94, -1.77, 27.91], [-5.92, -10.1, 7.24], [-5.92, -11.87, 7.81], [-4.44, -9.09, 7.83], [-2.96, -7.72, 8.2], [-4.44, -9.34, 9.75], [-4.44, -11.11, 10.25], [-5.92, -8.1, 10.18], [-4.44, -6.92, 10.72], [-5.92, -8.6, 12.12], [-5.92, -10.37, 12.65], [-4.44, -7.39, 12.65], [-2.96, -6.17, 13.18], [-4.44, -7.87, 14.58], [-4.44, -9.64, 15.1], [-5.92, -6.65, 15.1], [-4.44, -11.42, 15.63], [-5.92, -7.13, 17.03], [-5.92, -8.91, 17.56], [-4.44, -11.9, 17.56], [-2.96, -10.68, 18.09], [-4.44, -6.4, 19.49], [-4.44, -8.18, 20.02], [-5.92, -11.16, 20.02], [-4.44, -9.95, 20.55], [-5.92, -11.64, 21.94], [-5.92, -7.44, 22.47], [-4.44, -10.43, 22.47], [-2.96, -9.21, 23.01], [-4.44, -10.9, 24.4], [-4.49, -6.76, 24.87], [-5.94, -9.68, 24.95], [-4.45, -8.52, 25.49], [-5.99, -10.21, 26.9], [-2.89, -0.16, 26.85], [-4.41, -9.07, 27.46], [-3.02, -7.65, 27.89], [-2.96, -10.1, 7.24], [-2.96, -11.87, 7.81], [-7.4, -9.09, 7.83], [-5.92, -7.72, 8.2], [-7.4, -9.34, 9.75], [-7.4, -11.11, 10.25], [-2.96, -8.1, 10.18], [-7.4, -6.92, 10.72], [-2.96, -8.6, 12.12], [-2.96, -10.37, 12.65], [-7.4, -7.39, 12.65], [-5.92, -6.17, 13.18], [-7.4, -7.87, 14.58], [-7.4, -9.64, 15.1], [-2.96, -6.65, 15.1], [-7.4, -11.42, 15.63], [-2.96, -7.13, 17.03], [-2.96, -8.91, 17.56], [-7.4, -11.9, 17.56], [-5.92, -10.68, 18.09], [-7.4, -6.4, 19.49], [-7.4, -8.18, 20.02], [-2.96, -11.16, 20.02], [-7.4, -9.95, 20.55], [-2.96, -11.64, 21.94], [-2.96, -7.44, 22.47], [-7.4, -10.43, 22.47], [-5.92, -9.21, 23.02], [-7.4, -10.91, 24.4], [-7.4, -6.7, 24.89], [-2.95, -9.68, 24.92], [-7.4, -8.46, 25.48], [-2.9, -10.18, 26.82], [-3.04, -11.94, 27.41], [-7.43, -8.81, 27.45], [-5.86, -7.74, 27.83], [-6.39, -5.59, 40.48], [-3.88, -5.03, 40.76], [-5.47, -8.45, 40.16], [-2.36, -8.05, 39.91], [-4.34, -6.32, 38.33], [-7.35, -5.86, 37.99], [-2.97, -9.24, 37.54], [-5.92, -8.74, 37.37], [-7.61, -7.1, 35.61], [-4.66, -6.53, 35.48], [-1.71, -4.01, 34.87], [-3.19, -9.42, 34.73], [-4.86, -7.79, 33.05], [-1.9, -7.31, 32.77], [-4.8, -4.72, 32.36], [-1.77, -4.39, 31.97], [-8.02, -8.72, 30.17], [-5.29, -7.89, 30.22], [-2.38, -5.49, 29.43], [-5.48, -4.7, 29.81], [-4.91, -11.57, 40.48], [-8.32, -11.01, 40.76], [-1.03, -2.47, 40.16], [-3.84, -2.07, 39.91], [-5.82, -0.35, 38.33], [-5.87, -11.83, 37.99], [-4.45, -3.27, 37.54], [-1.48, -2.76, 37.37], [-3.17, -1.12, 35.61], [-0.22, -0.55, 35.48], [-6.15, -9.99, 34.87], [-4.67, -3.44, 34.73], [-0.48, -1.82, 33.05], [-3.44, -1.32, 32.82], [-3.49, -10.64, 32.27], [-6.48, -10.13, 32.05], [-3.57, -2.66, 30.54], [-0.66, -2.02, 30.28], [-6.54, -11.46, 29.51], [-4.03, -10.63, 29.63]], "relaxed_positions_A": [[-5.92, -4.12, 7.24], [-5.92, -5.89, 7.81], [-4.44, -3.11, 7.83], [-2.96, -1.75, 8.2], [-4.44, -3.36, 9.75], [-4.44, -5.14, 10.25], [-5.92, -2.13, 10.18], [-4.44, -0.94, 10.72], [-5.92, -2.62, 12.12], [-5.92, -4.4, 12.65], [-4.44, -1.41, 12.65], [-2.96, -0.2, 13.18], [-4.44, -1.89, 14.58], [-4.44, -3.67, 15.1], [-5.92, -0.68, 15.1], [-4.44, -5.44, 15.63], [-5.92, -1.16, 17.03], [-5.92, -2.93, 17.56], [-4.44, -5.92, 17.56], [-2.96, -4.71, 18.09], [-4.44, -0.43, 19.49], [-4.44, -2.2, 20.02], [-5.92, -5.19, 20.02], [-4.44, -3.97, 20.55], [-5.92, -5.67, 21.94], [-5.92, -1.47, 22.47], [-4.44, -4.45, 22.47], [-2.96, -3.25, 22.98], [-4.43, -4.96, 24.4], [-4.44, -0.74, 24.84], [-5.86, -3.69, 24.93], [-4.42, -2.49, 25.34], [-5.92, -4.15, 26.84], [-5.82, -5.94, 27.36], [-4.4, -3.12, 28.01], [-2.88, -1.73, 27.89], [-2.96, -4.12, 7.24], [-2.96, -5.89, 7.81], [-1.48, -3.11, 7.83], [-5.92, -1.75, 8.2], [-1.48, -3.36, 9.75], [-1.48, -5.14, 10.25], [-2.96, -2.13, 10.18], [-1.48, -0.94, 10.72], [-2.96, -2.62, 12.12], [-2.96, -4.4, 12.65], [-1.48, -1.41, 12.65], [-5.92, -0.2, 13.18], [-1.48, -1.89, 14.58], [-1.48, -3.67, 15.1], [-2.96, -0.68, 15.1], [-1.48, -5.44, 15.63], [-2.96, -1.16, 17.03], [-2.96, -2.93, 17.56], [-1.48, -5.92, 17.56], [-5.92, -4.71, 18.09], [-1.48, -0.43, 19.49], [-1.48, -2.2, 20.02], [-2.96, -5.19, 20.02], [-1.48, -3.97, 20.55], [-2.96, -5.67, 21.94], [-2.96, -1.47, 22.47], [-1.48, -4.45, 22.47], [-5.92, -3.25, 22.98], [-1.48, -4.91, 24.41], [-1.45, -0.72, 24.8], [-2.99, -3.67, 24.93], [-1.46, -2.48, 25.35], [-2.91, -4.18, 26.96], [-3.1, -6.08, 26.74], [-1.45, -2.84, 27.22], [-5.94, -1.78, 27.94], [-5.92, -10.1, 7.24], [-5.92, -11.87, 7.81], [-4.44, -9.09, 7.83], [-2.96, -7.72, 8.2], [-4.44, -9.34, 9.75], [-4.44, -11.11, 10.25], [-5.92, -8.1, 10.18], [-4.44, -6.92, 10.72], [-5.92, -8.6, 12.12], [-5.92, -10.37, 12.65], [-4.44, -7.39, 12.65], [-2.96, -6.17, 13.18], [-4.44, -7.87, 14.58], [-4.44, -9.64, 15.1], [-5.92, -6.65, 15.1], [-4.44, -11.42, 15.63], [-5.92, -7.13, 17.03], [-5.92, -8.91, 17.56], [-4.44, -11.9, 17.56], [-2.96, -10.68, 18.09], [-4.44, -6.4, 19.49], [-4.44, -8.18, 20.02], [-5.92, -11.16, 20.02], [-4.44, -9.95, 20.55], [-5.92, -11.64, 21.94], [-5.92, -7.44, 22.47], [-4.44, -10.43, 22.47], [-2.96, -9.21, 23.0], [-4.44, -10.89, 24.39], [-4.51, -6.76, 24.85], [-5.94, -9.67, 24.95], [-4.46, -8.51, 25.47], [-5.99, -10.22, 26.87], [-2.9, -0.17, 26.81], [-4.42, -9.07, 27.46], [-3.03, -7.63, 27.84], [-2.96, -10.1, 7.24], [-2.96, -11.87, 7.81], [-7.4, -9.09, 7.83], [-5.92, -7.72, 8.2], [-7.4, -9.34, 9.75], [-7.4, -11.11, 10.25], [-2.96, -8.1, 10.18], [-7.4, -6.92, 10.72], [-2.96, -8.6, 12.12], [-2.96, -10.37, 12.65], [-7.4, -7.39, 12.65], [-5.92, -6.17, 13.18], [-7.4, -7.87, 14.58], [-7.4, -9.64, 15.1], [-2.96, -6.65, 15.1], [-7.4, -11.42, 15.63], [-2.96, -7.13, 17.03], [-2.96, -8.91, 17.56], [-7.4, -11.9, 17.56], [-5.92, -10.68, 18.09], [-7.4, -6.4, 19.49], [-7.4, -8.18, 20.02], [-2.96, -11.16, 20.02], [-7.4, -9.95, 20.55], [-2.96, -11.64, 21.94], [-2.96, -7.44, 22.47], [-7.4, -10.43, 22.47], [-5.92, -9.21, 23.0], [-7.4, -10.9, 24.39], [-7.37, -6.69, 24.89], [-2.96, -9.67, 24.93], [-7.41, -8.45, 25.47], [-2.91, -10.18, 26.81], [-3.03, -11.96, 27.4], [-7.45, -8.83, 27.48], [-5.88, -7.74, 27.85], [-6.53, -5.56, 40.61], [-4.01, -5.0, 40.89], [-5.61, -8.42, 40.29], [-2.5, -8.02, 40.04], [-4.48, -6.29, 38.46], [-7.49, -5.83, 38.12], [-3.11, -9.21, 37.67], [-6.05, -8.71, 37.5], [-7.75, -7.07, 35.74], [-4.8, -6.5, 35.61], [-1.85, -3.98, 35.0], [-3.33, -9.39, 34.86], [-4.86, -7.82, 33.1], [-1.93, -7.22, 32.87], [-4.84, -4.72, 32.42], [-1.79, -4.42, 32.0], [-7.97, -8.84, 30.2], [-5.32, -7.88, 30.23], [-2.41, -5.59, 29.4], [-5.56, -4.72, 29.81], [-5.05, -11.54, 40.61], [-8.45, -10.98, 40.89], [-1.17, -2.44, 40.29], [-3.98, -2.04, 40.04], [-5.96, -0.32, 38.46], [-6.01, -11.8, 38.12], [-4.59, -3.24, 37.67], [-1.61, -2.73, 37.5], [-3.31, -1.09, 35.74], [-0.36, -0.52, 35.61], [-6.29, -9.96, 35.0], [-4.81, -3.41, 34.86], [-0.49, -1.8, 33.12], [-3.49, -1.25, 32.91], [-3.49, -10.66, 32.33], [-6.47, -10.13, 32.15], [-3.58, -2.82, 30.57], [-0.71, -2.02, 30.3], [-6.48, -11.53, 29.48], [-4.01, -10.64, 29.6]], "largest_force_eV_per_A": 0.063}, "run_times": ["structure search with the learned potential PET-MAD and D3 (184 atoms): 495 s on 16 vCPUs (AMD EPYC).", "r²SCAN+rVV10 potentials and edges of a bulk crystal in our DFT code (4 atoms): 4 s on 16 vCPUs (AMD EPYC).", "HSE06 band edges of a bulk crystal in our DFT code (4 atoms): 13 s on 16 vCPUs (Intel Xeon).", "r²SCAN+rVV10 relaxation of a slab in our DFT code, 3 runs (40 to 184 atoms): 166 to 1,137 s each on 16 vCPUs (Intel Xeon).", "r²SCAN+rVV10 single point of a slab in our DFT code (184 atoms): 525 s on 60 vCPUs (Intel Xeon).", "r²SCAN+rVV10 single point of a slab in our DFT code, 2 runs (40 to 144 atoms): 130 to 390 s each on 16 vCPUs (Intel Xeon)."]}